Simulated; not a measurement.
{"formula": "BiPd6O8", "space_group": "Fm-3m", "property": "plasma frequency and Fermi velocity", "method": {"name": "r²SCAN", "program": "The DFT code and BoltzTraP2 26.3.1", "known_error": "In our tests on 28 metals, its plasma frequencies missed the measured ones by 13% in the median and were mostly too high, most of all in the magnets Fe and FeSn, at 1.7 and 2.6 times the measured."}, "notes": ["BoltzTraP2 interpolated the bands from 45 irreducible k-points. The sums over the Fermi surface are at 300 K, without spin–orbit coupling. The plasma frequency is Drude's, unscreened. All electrons are taken to have one mean free path λ, which isn't calculated. Correlations that make electrons heavier are left out."], "values": {"plasma_frequency_eV": 1.19, "rms_fermi_velocity_1e5_m_per_s": 1.54, "resistivity_times_mean_free_path_1e-16_ohm_m2": 54.0}, "structure": {"cell": {"a": 9.642}, "sites": [["Bi", "4a", 0, 0, 0], ["Pd", "24d", 0, 0.25, 0.25], ["O", "32f", 0.1429, 0.1429, 0.1429]], "relaxed_in": "r²SCAN", "starting_structure": "a guess, made by putting other elements into another crystal's structure, and relaxing or resizing it with learned potentials"}, "ground_state": {"method": "r²SCAN", "program": "dft", "energy_above_hull_meV_per_atom": 0, "magnetic_order": "none"}, "notes_on_the_results": {"notes": ["On their own k-mesh, these sums have 0.35 states per eV and atom at the Fermi level.", "The remaining notes are on the crystal's structure and ground state.", "The ground state's Fermi level lies about 0.2 eV above a gap of about 0.3 eV, with 1 electron between them for every 15 atoms."]}, "run_times": {"this_property": ["r²SCAN single point with band energies, 2 runs (15 atoms, 6×6×6 k-mesh): 14 s (bands at 20 k-points) and 16 s (bands at 45 k-points) on 4 vCPUs (AMD EPYC).", "r²SCAN single point with band energies (15 atoms, 6×6×6 k-mesh, bands at 320 k-points): 24 s on 16 vCPUs (AMD EPYC).", "BoltzTraP2, band interpolation and Boltzmann transport, 2 runs (15 atoms, 2 bands): 2 s (20 irreducible k-points) and 2 s (45 irreducible k-points) on 4 vCPUs (AMD EPYC).", "Together these used 8.7 vCPU-minutes."]}}